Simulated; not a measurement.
{"material": "I4/mcm CuAl₂(110) on C2/c Nb₂O₅(100)", "family": "metals on semiconductors and insulators", "design": {"substrate": "Nb2O5", "film": "CuAl2", "fit": 1}, "method": "One abrupt interface between two stoichiometric slabs in vacuum, at 0 K, with the film strained to the substrate. Indices are on the axes of each space group's standard setting. Each crystal was relaxed beforehand in r²SCAN+rVV10 in VASP. The learned potential PET-MAD ranked its faces and endings, and with D3 chose the arrangement, and but for magnetic metals and some other magnets set the film's thinning and inner displacements and each slab's far face, which DFT holds as they are. r²SCAN+rVV10 in our DFT code (PAW, 480 eV, dipole correction) relaxed up to 6 Å on each side of the interface, and the same atoms of each slab alone, for up to three pairs of endings. The values are those of the pair with the highest work of separation less the cost of its two cuts, which is the potential's less what the bare slabs gain in DFT. Band edges are those of the unstrained bulk crystals in HSE06, plus any spin–orbit shift from r²SCAN in VASP, lined up by the atoms' potentials in each slab's middle, and followed to the interface along any field there.", "check_against_measurements": {"summary": "The barriers were compared with published measurements on 249 pairs, whatever face was measured and with a pair's two barriers related by its measured gap, and were 0.45 eV off for electrons and 0.53 for holes (root mean square), with the largest misses on wide gaps. Their differences between two substrates under one metal beat predicting none, though for electrons only narrowly without the gaps of over 5 eV, but those between two metals on one substrate didn't: they were 0.44 eV off against 0.38, though 70% of those measured at 0.2 eV or more had the right sign. The works were compared with those of 62 pairs, mostly from liquid drops on ceramics or glass and then raised by 28% (the median by which the solid metals' calculated surface energies exceed their liquids' measured surface tensions), and were 0.76 J/m² too high on average, most of all on nitrides, SiC and diamond, and their differences were worse than predicting none (1.04 against 0.54 J/m²). The dipole is unchecked. Where two metals' barriers were calculated to differ by 0.65 eV or more, the measured difference was typically a third of that, so a ranking of metals is the calculation's, and may not hold in real contacts. The 25 electron barriers that were calculated at 0.6 eV or less, with 1.5 eV or more for holes, were 0.5 eV too low on average. About a fifth of the library was added after this comparison: most of its magnets, ordered alloys and semimetals, every crystal of over 24 atoms, and those with Pr, Nd or a noble gas. Eleven electron barriers with those metals, seven of them Cr's, were then 0.77 eV off, or 0.43 without Cr on BN, which was 2.2 eV too low. Three more were stopped unfinished.", "properties": {"electron barrier": {"bar": "missed, with an error in a change of substrate of 0.63 eV, against a bar of 0.40 and 1.31 for predicting no change", "least_change_taken_as_resolved": "0.65 eV"}, "hole barrier": {"bar": "missed, with an error in a change of substrate of 0.80 eV, against a bar of 0.40 and 1.71 for predicting no change", "least_change_taken_as_resolved": "0.8 eV"}}, "failed": {"a barrier's change between two metals on one substrate": "an error of 0.44 eV, against a bar of 0.40 and 0.38 for predicting no change", "work of separation": "an error in a change of 1.04 J/m², against a bar of 0.45 and 0.54 for predicting no change"}}, "known_limit": "Against measurements of liquid metals on crystals with a gap, this method's works of separation did worse than predicting no change. They are those of ideal, clean faces, and can be many times the measured ones, above all on diamond, SiC and nitrides. Our DFT code often warns that a k-mesh, which is shifted off Γ, lacks the crystal's symmetry. For 107 bulk crystals with that warning, the HSE06 gaps were within 0.1 eV of VASP's. Its effect on the slabs is untested.", "warnings": ["Nothing tests how far the two crystals would react in time, or whether this interface could be grown. Other faces, endings or oxygen contents can give very different values."], "caution": "Some of these results are doubtful; see the notes after them.", "substrate": {"formula": "Nb2O5", "space_group": "C2/c", "lattice_lengths_A": [12.77, 4.868, 5.545], "face": "(100)", "cells_in_the_ending": 1, "outer_planes_before_relaxing": "O₂, Nb₂ at 0.8 Å, O₂ at 1.2 Å, O₂ at 2.5 Å", "on_the_relaxed_bare_face": "each element's outermost atom lies at a depth of 0.0 Å for O and 0.8 Å for Nb", "hse06_gap_eV": 4.11, "r2scan_rvv10_gap_without_spin_orbit_coupling_eV": 3.09, "spin_orbit_coupling_included": true, "bare_ionisation_energy_eV": 8.77, "bare_electron_affinity_eV": 4.67}, "film": {"formula": "CuAl2", "space_group": "I4/mcm", "lattice_lengths_A": [5.99, 5.99, 4.791], "face": "(110)", "cells_in_the_ending": 1, "outer_planes_before_relaxing": "Al₂, Al at 1.3 Å, Cu₂ at 2.1 Å, Al at 2.9 Å", "on_the_relaxed_bare_face": "each element's outermost atom lies at a depth of 0.0 Å for Al and 2.1 Å for Cu", "note": "The lattice lengths are the unstrained crystal's, and the bare levels the strained film's.", "bare_work_function_eV": 4.52}, "fit": "4 cells of CuAl₂(110) on 3 of Nb₂O₅(100), with [1-1-1] along [010], in 81.0 Å² and 198 atoms; the film is strained by +0.8% and −1.0% in the plane and +0.2% along its normal", "values": {"electron_barrier_eV": 0.32, "hole_barrier_eV": 3.79, "work_of_separation_J_per_m2": 2.06, "shortest_distance_across_A": 1.77, "interface_dipole_eV": -0.46}, "standard_errors": {"electron_barrier_eV": 0.2, "hole_barrier_eV": 0.2, "interface_dipole_eV": 0.2}, "definitions": {"electron_barrier_eV": "The substrate's conduction edge less the Fermi level.", "hole_barrier_eV": "The Fermi level less the substrate's valence edge.", "work_of_separation_J_per_m2": "The energy to part the interface into two relaxed slabs, with the film still strained.", "shortest_distance_across_A": "The shortest distance between an atom of the substrate and one of the film.", "interface_dipole_eV": "How far joining raises the film's levels against the substrate's, from where a common vacuum level puts them.", "standard_errors": "Rough allowances for tied endings, a field in a slab, charge in r²SCAN's bands or a semimetal's gap on the k-mesh. They aren't statistical, and leave out the method's own error."}, "search": ["the learned potential PET-MAD, with D3's dispersion, relaxed 32 placings of 2 pairs of endings, and has a work of separation of 2.01 J/m² for this one", "Nb₂O₅ ends, before relaxing and in one cell of its face, in O₂, Nb₂ at 0.8 Å, O₂ at 1.2 Å, O₂ at 2.5 Å", "CuAl₂ ends, before relaxing and in one cell of its face, in Al₂, Al at 1.3 Å, Cu₂ at 2.1 Å, Al at 2.9 Å"], "other_endings": ["in the same DFT with CuAl₂ ending in Al, Cu₂ at 0.8 Å, Al at 1.5 Å, Al₂ at 2.9 Å, which ranks 1.11 J/m² behind: electron barrier 0.22 eV, hole barrier 3.89 eV, dipole −0.42 eV and work of separation 0.95 J/m², with a bare work function of 4.46 eV for CuAl₂ and Al–O nearest across (its joined cell's furthest atom, of O, moved 1.21 Å; less sure, for charge in r²SCAN's own bands, states deep in a bare slab's gap and a rearranged joined cell)"], "bonding": "shortest distance across 1.77 Å (Al–O, the film's atom first); contacts within 1.17 times their covalent radii and 0.7 Å of both atoms' shortest: Al–O 19.8 per nm² at 1.77–1.94 Å, Al–Nb 1.2 per nm² at 2.88 Å", "structure": {"cell_A": [[4.868, 0.0, 0.0], [0.0, 16.634, 0.0], [0.0, 0.0, 43.2]], "symbols": "O O Nb Nb O O O O O O Nb Nb O O O O Nb Nb O O O O O O Nb Nb O O O O Nb Nb O O O O O O Nb Nb O O O O Nb Nb O O O O O O Nb Nb O O O O Nb Nb O O O O O O Nb Nb O O O O Nb Nb O O O O O O Nb Nb O O O O Nb Nb O O O O O O Nb Nb O O O O Nb Nb O O O O O O Nb Nb O O O O Nb Nb O O O O O O Nb Nb O O Al Cu Cu Al Al Al Al Cu Cu Al Al Al Al Cu Cu Al Al Al Al Cu Cu Al Al Al Al Cu Cu Al Al Al Al Cu Cu Al Al Al Al Cu Cu Al Al Al Al Cu Cu Al Al Al Al Cu Cu Al Al Al Al Cu Cu Al Al Al Al Cu Cu Al Al Al Al Cu Cu Al Al Al", "substrate_atoms": 126, "positions_from_the_learned_potential_A": [[0.14, 5.12, 6.75], [4.73, 2.35, 6.74], [1.08, 3.54, 7.54], [3.78, 0.77, 7.54], [2.33, 2.12, 7.53], [2.54, 4.9, 7.52], [4.35, 0.87, 9.33], [0.51, 3.64, 9.33], [2.71, 2.78, 10.67], [2.15, 5.55, 10.67], [3.68, 1.32, 11.07], [1.18, 4.09, 11.07], [4.52, 4.97, 11.88], [0.35, 2.2, 11.88], [2.79, 1.14, 12.97], [2.08, 3.91, 12.97], [3.61, 4.81, 13.78], [1.26, 2.03, 13.78], [4.59, 3.34, 14.17], [0.28, 0.57, 14.17], [1.95, 2.5, 15.51], [2.92, 5.27, 15.51], [0.28, 4.43, 16.85], [4.59, 1.66, 16.85], [1.26, 2.97, 17.23], [3.61, 0.19, 17.23], [2.08, 1.09, 18.04], [2.79, 3.86, 18.04], [0.3, 2.76, 19.19], [4.62, 16.56, 19.12], [1.17, 1.01, 19.94], [3.64, 3.75, 19.94], [2.19, 5.12, 20.43], [2.56, 2.37, 20.39], [4.28, 4.21, 21.73], [0.14, 1.09, 21.53], [2.51, 1.48, 22.96], [2.4, 4.41, 24.18], [3.78, 5.45, 23.05], [1.13, 1.96, 24.2], [4.77, 3.68, 24.53], [0.12, 6.23, 24.41], [0.14, 10.67, 6.75], [4.73, 7.89, 6.74], [1.08, 9.08, 7.54], [3.78, 6.31, 7.54], [2.33, 7.67, 7.53], [2.54, 10.44, 7.52], [4.35, 6.41, 9.33], [0.51, 9.19, 9.33], [2.71, 8.32, 10.67], [2.15, 11.09, 10.67], [3.68, 6.86, 11.07], [1.18, 9.64, 11.07], [4.52, 10.52, 11.88], [0.35, 7.74, 11.88], [2.79, 6.69, 12.97], [2.08, 9.46, 12.97], [3.61, 10.35, 13.78], [1.26, 7.58, 13.78], [4.59, 8.89, 14.17], [0.28, 6.12, 14.17], [1.95, 8.04, 15.51], [2.92, 10.82, 15.51], [0.28, 9.97, 16.85], [4.59, 7.2, 16.85], [1.26, 8.51, 17.23], [3.61, 5.74, 17.23], [2.08, 6.63, 18.04], [2.79, 9.4, 18.04], [0.26, 8.3, 19.12], [4.5, 5.56, 19.16], [1.1, 6.49, 19.97], [3.71, 9.3, 19.92], [2.41, 10.76, 20.35], [2.41, 8.06, 20.59], [4.87, 9.6, 21.48], [0.28, 6.81, 21.69], [2.64, 6.88, 22.96], [2.63, 9.81, 22.87], [4.28, 10.89, 23.11], [1.46, 8.43, 22.49], [0.12, 9.01, 23.86], [0.99, 11.82, 24.28], [0.14, 16.21, 6.75], [4.73, 13.44, 6.74], [1.08, 14.63, 7.54], [3.78, 11.86, 7.54], [2.33, 13.21, 7.53], [2.54, 15.99, 7.52], [4.35, 11.96, 9.33], [0.51, 14.73, 9.33], [2.71, 13.87, 10.67], [2.15, 0.01, 10.67], [3.68, 12.41, 11.07], [1.18, 15.18, 11.07], [4.52, 16.06, 11.88], [0.35, 13.29, 11.88], [2.79, 12.23, 12.97], [2.08, 15.0, 12.97], [3.61, 15.89, 13.78], [1.26, 13.12, 13.78], [4.59, 14.43, 14.17], [0.28, 11.66, 14.17], [1.95, 13.59, 15.51], [2.92, 16.36, 15.51], [0.28, 15.52, 16.85], [4.59, 12.75, 16.85], [1.26, 14.06, 17.23], [3.61, 11.28, 17.23], [2.08, 12.18, 18.04], [2.79, 14.95, 18.04], [0.27, 13.79, 19.11], [4.6, 11.07, 19.14], [1.21, 12.04, 19.9], [3.76, 14.82, 19.96], [2.5, 16.38, 20.61], [2.39, 13.62, 20.69], [4.74, 15.0, 21.55], [0.45, 12.19, 21.74], [3.09, 12.49, 23.02], [2.5, 15.22, 23.02], [3.58, 0.04, 22.38], [1.6, 13.55, 22.74], [0.56, 14.27, 24.35], [4.55, 0.3, 24.25], [4.38, 12.43, 36.46], [1.94, 12.43, 36.04], [0.73, 14.51, 36.02], [0.73, 10.35, 35.32], [0.71, 13.09, 33.92], [3.18, 11.76, 33.92], [0.73, 10.35, 32.59], [0.73, 14.51, 31.84], [1.94, 12.43, 31.83], [4.38, 12.43, 31.06], [1.86, 11.05, 29.74], [4.37, 9.7, 29.74], [4.23, 12.52, 28.39], [1.82, 12.46, 27.51], [0.65, 14.51, 27.53], [0.64, 10.37, 27.19], [0.08, 12.9, 25.49], [2.55, 11.42, 25.28], [1.94, 16.59, 36.46], [4.38, 16.58, 36.04], [3.16, 2.03, 36.02], [3.16, 14.51, 35.32], [3.14, 0.62, 33.92], [0.75, 15.92, 33.92], [3.16, 14.51, 32.59], [3.16, 2.03, 31.84], [4.38, 16.59, 31.83], [1.94, 16.59, 31.06], [4.3, 15.16, 29.71], [1.93, 13.85, 29.68], [1.94, 16.59, 28.41], [4.36, 16.55, 27.58], [3.26, 2.02, 27.66], [3.06, 14.53, 26.8], [3.11, 0.56, 25.54], [0.78, 15.82, 25.3], [4.38, 4.11, 36.46], [1.94, 4.11, 36.04], [0.73, 6.19, 36.02], [0.73, 2.03, 35.32], [0.71, 4.77, 33.92], [3.18, 3.44, 33.92], [0.73, 2.03, 32.59], [0.73, 6.19, 31.84], [1.94, 4.11, 31.83], [4.38, 4.11, 31.06], [1.96, 2.7, 29.69], [4.48, 1.36, 29.74], [4.5, 4.05, 28.37], [2.01, 4.12, 27.49], [0.76, 6.2, 27.52], [0.82, 1.97, 26.94], [1.04, 4.91, 25.3], [3.26, 3.28, 25.47], [1.94, 8.27, 36.46], [4.38, 8.27, 36.04], [3.16, 10.35, 36.02], [3.16, 6.19, 35.32], [3.14, 8.93, 33.92], [0.75, 7.6, 33.92], [3.16, 6.19, 32.59], [3.16, 10.35, 31.84], [4.38, 8.27, 31.83], [1.94, 8.27, 31.06], [4.38, 6.85, 29.73], [1.97, 5.51, 29.72], [1.86, 8.28, 28.53], [4.34, 8.29, 27.58], [3.07, 10.38, 27.64], [3.2, 6.19, 27.28], [2.5, 8.65, 25.92], [0.12, 7.86, 25.24]], "relaxed_positions_A": [[0.14, 5.12, 6.75], [4.73, 2.35, 6.74], [1.08, 3.54, 7.54], [3.78, 0.77, 7.54], [2.33, 2.12, 7.53], [2.54, 4.9, 7.52], [4.35, 0.87, 9.33], [0.51, 3.64, 9.33], [2.71, 2.78, 10.67], [2.15, 5.55, 10.67], [3.68, 1.32, 11.07], [1.18, 4.09, 11.07], [4.52, 4.97, 11.88], [0.35, 2.2, 11.88], [2.79, 1.14, 12.97], [2.08, 3.91, 12.97], [3.61, 4.81, 13.78], [1.26, 2.03, 13.78], [4.59, 3.34, 14.17], [0.28, 0.57, 14.17], [1.95, 2.5, 15.51], [2.92, 5.27, 15.51], [0.28, 4.43, 16.85], [4.59, 1.66, 16.85], [1.26, 2.97, 17.23], [3.61, 0.19, 17.23], [2.08, 1.09, 18.04], [2.79, 3.86, 18.04], [0.31, 2.79, 19.16], [4.61, 16.62, 19.1], [1.13, 1.03, 19.97], [3.65, 3.75, 19.94], [2.17, 5.11, 20.36], [2.58, 2.37, 20.38], [4.31, 4.25, 21.66], [0.3, 1.19, 21.7], [2.79, 1.48, 22.86], [2.75, 4.53, 24.15], [3.99, 5.62, 22.95], [1.26, 1.69, 23.81], [5.08, 3.5, 24.29], [0.4, 6.16, 24.36], [0.14, 10.67, 6.75], [4.73, 7.89, 6.74], [1.08, 9.08, 7.54], [3.78, 6.31, 7.54], [2.33, 7.67, 7.53], [2.54, 10.44, 7.52], [4.35, 6.41, 9.33], [0.51, 9.19, 9.33], [2.71, 8.32, 10.67], [2.15, 11.09, 10.67], [3.68, 6.86, 11.07], [1.18, 9.64, 11.07], [4.52, 10.52, 11.88], [0.35, 7.74, 11.88], [2.79, 6.69, 12.97], [2.08, 9.46, 12.97], [3.61, 10.35, 13.78], [1.26, 7.58, 13.78], [4.59, 8.89, 14.17], [0.28, 6.12, 14.17], [1.95, 8.04, 15.51], [2.92, 10.82, 15.51], [0.28, 9.97, 16.85], [4.59, 7.2, 16.85], [1.26, 8.51, 17.23], [3.61, 5.74, 17.23], [2.08, 6.63, 18.04], [2.79, 9.4, 18.04], [0.27, 8.3, 19.08], [4.5, 5.57, 19.12], [1.12, 6.51, 19.89], [3.66, 9.34, 19.9], [2.38, 10.72, 20.34], [2.43, 8.01, 20.56], [4.83, 9.54, 21.48], [0.28, 6.81, 21.64], [2.72, 6.89, 22.89], [2.6, 9.8, 22.82], [4.34, 10.8, 23.01], [1.41, 8.44, 22.44], [-0.1, 8.81, 24.0], [0.65, 11.41, 24.57], [0.14, 16.21, 6.75], [4.73, 13.44, 6.74], [1.08, 14.63, 7.54], [3.78, 11.86, 7.54], [2.33, 13.21, 7.53], [2.54, 15.99, 7.52], [4.35, 11.96, 9.33], [0.51, 14.73, 9.33], [2.71, 13.87, 10.67], [2.15, 0.01, 10.67], [3.68, 12.41, 11.07], [1.18, 15.18, 11.07], [4.52, 16.06, 11.88], [0.35, 13.29, 11.88], [2.79, 12.23, 12.97], [2.08, 15.0, 12.97], [3.61, 15.89, 13.78], [1.26, 13.12, 13.78], [4.59, 14.43, 14.17], [0.28, 11.66, 14.17], [1.95, 13.59, 15.51], [2.92, 16.36, 15.51], [0.28, 15.52, 16.85], [4.59, 12.75, 16.85], [1.26, 14.06, 17.23], [3.61, 11.28, 17.23], [2.08, 12.18, 18.04], [2.79, 14.95, 18.04], [0.39, 13.8, 19.16], [4.57, 11.08, 19.11], [1.14, 12.08, 19.93], [3.78, 14.9, 20.08], [2.42, 16.39, 20.56], [2.6, 13.41, 20.56], [5.14, 14.89, 21.68], [0.51, 12.17, 21.82], [3.01, 12.46, 23.36], [2.43, 15.48, 23.4], [3.74, -0.25, 22.21], [1.8, 13.86, 22.41], [0.71, 14.0, 24.23], [4.81, 0.07, 24.15], [4.7, 12.55, 36.24], [2.27, 12.55, 35.81], [1.05, 14.63, 35.8], [1.05, 10.47, 35.09], [1.03, 13.21, 33.7], [3.5, 11.88, 33.7], [1.05, 10.47, 32.37], [1.05, 14.63, 31.61], [2.26, 12.55, 31.61], [4.7, 12.55, 30.84], [2.21, 11.14, 29.48], [4.69, 9.77, 29.49], [4.62, 12.55, 28.23], [2.23, 12.57, 27.14], [0.99, 14.61, 27.33], [0.97, 10.43, 27.01], [0.15, 12.92, 25.53], [2.44, 11.54, 24.84], [2.26, 16.71, 36.24], [4.7, 16.71, 35.81], [3.48, 2.15, 35.8], [3.48, 14.63, 35.09], [3.46, 0.74, 33.7], [1.07, 16.04, 33.7], [3.48, 14.63, 32.37], [3.48, 2.15, 31.61], [4.7, 16.71, 31.61], [2.27, 16.71, 30.84], [4.62, 15.25, 29.53], [2.24, 13.93, 29.45], [2.26, 16.74, 28.23], [4.74, 16.68, 27.48], [3.61, 2.13, 27.39], [3.39, 14.72, 26.82], [3.42, 0.5, 25.43], [1.26, 15.58, 24.9], [4.7, 4.23, 36.24], [2.27, 4.23, 35.81], [1.05, 6.31, 35.8], [1.05, 2.15, 35.09], [1.03, 4.9, 33.7], [3.5, 3.57, 33.7], [1.05, 2.15, 32.37], [1.05, 6.31, 31.61], [2.26, 4.23, 31.61], [4.7, 4.23, 30.84], [2.29, 2.83, 29.49], [4.79, 1.5, 29.54], [4.76, 4.17, 28.12], [2.3, 4.17, 27.3], [1.03, 6.27, 27.35], [1.19, 2.04, 26.66], [1.25, 4.75, 25.14], [3.49, 3.21, 25.17], [2.26, 8.39, 36.24], [4.7, 8.39, 35.81], [3.48, 10.47, 35.8], [3.48, 6.31, 35.09], [3.46, 9.06, 33.7], [1.07, 7.72, 33.7], [3.48, 6.31, 32.37], [3.48, 10.47, 31.61], [4.7, 8.39, 31.61], [2.27, 8.39, 30.84], [4.65, 6.96, 29.51], [2.28, 5.61, 29.49], [2.22, 8.37, 28.23], [4.64, 8.37, 27.3], [3.41, 10.48, 27.24], [3.44, 6.32, 26.96], [3.32, 8.98, 25.16], [0.96, 7.77, 25.2]], "largest_force_eV_per_A": 0.046}, "notes_on_the_results": {"warnings": ["Alone, the slab of Nb₂O₅ has states deep in its gap, as a face that isn't fully reconstructed does. Its bare levels, the dipole and the work may therefore be far from a real surface's, and so may the line-up where the crystals hardly bond.", "The Fermi level has reached r²SCAN's own conduction band, whose carriers hold it back, so the barriers are less sure. The edges are read just behind the relaxed atoms.", "The joined cell has rearranged, moving an atom of O in Nb₂O₅ by 1.8 Å and an atom of Al in CuAl₂ by 1.2 Å, and another search could end elsewhere.", "The crystals have begun to react or mix, and the values include that. These atoms have lost at least half of their shortest bonds to their own crystal, and are bonded to the other: 5 O of Nb₂O₅ (from Nb to Al)."]}, "run_times": ["structure search with the learned potential PET-MAD and D3 (198 atoms): 550 s on 16 vCPUs (Intel Xeon).", "r²SCAN+rVV10 potentials and edges of a bulk crystal in our DFT code (14 atoms): 8 s on 16 vCPUs (Intel Xeon).", "HSE06 band edges of a bulk crystal in our DFT code (14 atoms): 19 s on 16 vCPUs (Intel Xeon).", "r²SCAN+rVV10 relaxation of a slab in our DFT code, 5 runs (72 to 198 atoms): 81 to 1,709 s each on 16 vCPUs (AMD EPYC).", "r²SCAN+rVV10 single point of a slab in our DFT code, 5 runs (72 to 198 atoms): 63 to 505 s each on 16 vCPUs (AMD EPYC)."]}